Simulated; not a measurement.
{"material": "F-43m AlAs(110) on P6₃/mmc GaSe(0001)", "family": "junctions of semiconductors and insulators", "design": {"substrate": "GaSe P6_3/mmc", "film": "AlAs", "fit": 1}, "method": "One abrupt interface between two stoichiometric slabs in vacuum, at 0 K, with the film strained to the substrate. Indices are on the axes of each space group's standard setting. Each crystal was relaxed beforehand in r²SCAN+rVV10 in VASP. The learned potential PET-MAD ranked its faces and endings, and with D3 chose the arrangement, and but for magnetic metals and some other magnets set the film's thinning and inner displacements and each slab's far face, which DFT holds as they are. r²SCAN+rVV10 in our DFT code (PAW, 480 eV, dipole correction) relaxed up to 6 Å on each side of the interface, and the same atoms of each slab alone, for up to three pairs of endings. The values are those of the pair with the highest work of separation less the cost of its two cuts, which is the potential's less what the bare slabs gain in DFT. Band edges are those of the unstrained bulk crystals in HSE06, plus any spin–orbit shift from r²SCAN in VASP, lined up by the atoms' potentials in each slab's middle, and followed to the interface along any field there.", "check_against_measurements": {"summary": "The valence offsets were compared with published measurements on 103 pairs, whatever face was measured, and the conduction offsets on 40, many of them derived from measured gaps. They were 0.91 and 0.93 eV off (root mean square). Half of the valence offsets were within 0.38 eV, but 19 missed by over 1 eV, and the worst by 3.9 eV. Sorted afterwards, those with a face that is said to be made neutral by a partly filled plane, or with a warning of a field, did no better than predicting no change, and those with a gap of over 6 eV were about 1.2 eV off. The work and the dipole are unchecked. About a fifth of the library was added after this comparison: most of its magnets, ordered alloys and semimetals, every crystal of over 24 atoms, and those with Pr, Nd or a noble gas.", "properties": {"valence offset": {"bar": "missed, with a mean error in a change of 0.92 eV, against a bar of 0.35 and 1.76 for predicting no change", "least_change_taken_as_resolved": "0.95 eV"}, "conduction offset": {"bar": "missed, with a mean error in a change of 0.70 eV, against a bar of 0.35 and 1.42 for predicting no change", "least_change_taken_as_resolved": "0.95 eV"}}}, "known_limit": "Our DFT code often warns that a k-mesh, which is shifted off Γ, lacks the crystal's symmetry. For 107 bulk crystals with that warning, the HSE06 gaps were within 0.1 eV of VASP's. Its effect on the slabs is untested.", "warnings": ["Nothing tests how far the two crystals would react in time, or whether this interface could be grown. Other faces, endings or oxygen contents can give very different values."], "substrate": {"formula": "GaSe", "space_group": "P6_3/mmc", "lattice_lengths_A": [3.757, 3.757, 16.024], "face": "(0001)", "cells_in_the_ending": 1, "outer_planes_before_relaxing": "Se, Ga at 1.2 Å", "on_the_relaxed_bare_face": "each element's outermost atom lies at a depth of 0.0 Å for Se and 1.2 Å for Ga", "hse06_gap_eV": 1.79, "r2scan_rvv10_gap_without_spin_orbit_coupling_eV": 1.41, "spin_orbit_coupling_included": true, "bare_ionisation_energy_eV": 5.44, "bare_electron_affinity_eV": 3.64}, "film": {"formula": "AlAs", "space_group": "F-43m", "lattice_lengths_A": [5.667, 5.667, 5.667], "face": "(110)", "cells_in_the_ending": 1, "outer_planes_before_relaxing": "AlAs, AlAs at 2.0 Å", "on_the_relaxed_bare_face": "each element's outermost atom lies at a depth of 0.0 Å for As and 0.7 Å for Al", "note": "The lattice lengths are the unstrained crystal's, and the bare levels the strained film's.", "hse06_gap_eV": 1.98, "r2scan_rvv10_gap_without_spin_orbit_coupling_eV": 1.76, "spin_orbit_coupling_included": true, "bare_ionisation_energy_eV": 5.7, "bare_electron_affinity_eV": 3.72}, "fit": "6 cells of AlAs(110) on 11 of GaSe(0001), with [1-1-1] along [5-4-10], in 134.5 Å² and 240 atoms; the film is strained by +2.6% and −3.8% in the plane and +0.1% along its normal", "values": {"valence_offset_eV": -0.24, "conduction_offset_eV": -0.06, "work_of_separation_J_per_m2": 0.19, "shortest_distance_across_A": 3.57, "interface_dipole_eV": 0.02, "alignment": "between types I and II, as the two conduction edges are nearly level"}, "standard_errors": {}, "definitions": {"valence_offset_eV": "The film's valence edge less the substrate's.", "conduction_offset_eV": "The film's conduction edge less the substrate's.", "work_of_separation_J_per_m2": "The energy to part the interface into two relaxed slabs, with the film still strained.", "shortest_distance_across_A": "The shortest distance between an atom of the substrate and one of the film.", "interface_dipole_eV": "How far joining raises the film's levels against the substrate's, from where a common vacuum level puts them."}, "search": ["the learned potential PET-MAD, with D3's dispersion, relaxed 32 placings, and has a work of separation of 0.18 J/m² for this one", "GaSe ends, before relaxing and in one cell of its face, in Se, Ga at 1.2 Å", "AlAs ends, before relaxing and in one cell of its face, in AlAs, AlAs at 2.0 Å"], "other_endings": [], "bonding": "shortest distance across 3.57 Å (As–Se, the film's atom first); contacts within 1.17 times their covalent radii and 0.7 Å of both atoms' shortest: none", "structure": {"cell_A": [[-1.879, 9.762, 0.0], [-13.151, -3.254, 0.0], [0.0, 0.0, 53.76]], "symbols": "Se Ga Ga Se Se Ga Ga Se Se Ga Ga Se Se Ga Ga Se Se Ga Ga Se Se Ga Ga Se Se Ga Ga Se Se Ga Ga Se Se Ga Ga Se Se Ga Ga Se Se Ga Ga Se Se Ga Ga Se Se Ga Ga Se Se Ga Ga Se Se Ga Ga Se Se Ga Ga Se Se Ga Ga Se Se Ga Ga Se Se Ga Ga Se Se Ga Ga Se Se Ga Ga Se Se Ga Ga Se Se Ga Ga Se Se Ga Ga Se Se Ga Ga Se Se Ga Ga Se Se Ga Ga Se Se Ga Ga Se Se Ga Ga Se Se Ga Ga Se Se Ga Ga Se Se Ga Ga Se Se Ga Ga Se Al As Al As Al As Al As Al As Al As Al As Al As Al As Al As Al As Al As Al As Al As Al As Al As Al As Al As Al As Al As Al As Al As Al As Al As Al As Al As Al As Al As Al As Al As Al As Al As Al As Al As Al As Al As Al As Al As Al As Al As Al As Al As Al As Al As Al As Al As Al As Al As Al As Al As Al As Al As Al As Al As", "substrate_atoms": 132, "positions_from_the_learned_potential_A": [[-11.27, 2.17, 6.55], [-9.4, 1.09, 7.71], [-9.39, 1.08, 10.15], [-11.27, 2.17, 11.31], [-9.39, 1.08, 14.57], [-11.27, 2.17, 15.73], [-11.27, 2.17, 18.17], [-9.39, 1.08, 19.33], [-11.27, 2.17, 22.59], [-9.39, 1.08, 23.74], [-9.38, 1.07, 26.18], [-11.25, 2.15, 27.34], [-13.15, 5.43, 6.55], [-11.27, 4.34, 7.71], [-11.27, 4.34, 10.15], [-13.15, 5.42, 11.31], [-11.27, 4.34, 14.57], [-13.15, 5.42, 15.73], [-13.15, 5.42, 18.17], [-11.27, 4.34, 19.33], [-13.15, 5.42, 22.59], [-11.28, 4.34, 23.74], [-11.27, 4.32, 26.18], [-13.14, 5.41, 27.37], [-7.52, 2.17, 6.55], [-5.64, 1.09, 7.71], [-5.64, 1.08, 10.15], [-7.52, 2.17, 11.31], [-5.64, 1.08, 14.57], [-7.52, 2.17, 15.73], [-7.52, 2.17, 18.17], [-5.64, 1.08, 19.33], [-7.52, 2.17, 22.59], [-5.64, 1.08, 23.74], [-5.64, 1.08, 26.18], [-7.51, 2.16, 27.36], [-9.39, 5.43, 6.55], [-7.52, 4.34, 7.71], [-7.51, 4.34, 10.15], [-9.39, 5.42, 11.31], [-7.52, 4.34, 14.57], [-9.39, 5.42, 15.73], [-9.39, 5.42, 18.17], [-7.52, 4.34, 19.33], [-9.39, 5.42, 22.59], [-7.51, 4.34, 23.75], [-7.5, 4.32, 26.19], [-9.39, 5.4, 27.33], [-9.39, -1.08, 6.55], [-9.4, 7.6, 7.71], [-9.39, 7.59, 10.15], [-9.39, -1.08, 11.31], [-9.39, 7.59, 14.57], [-9.39, -1.08, 15.73], [-9.39, -1.08, 18.17], [-9.39, 7.59, 19.33], [-9.39, -1.08, 22.59], [-9.39, 7.59, 23.75], [-9.37, 7.58, 26.18], [-9.38, -1.11, 27.31], [-3.76, 2.17, 6.55], [-1.88, 1.09, 7.71], [-1.88, 1.08, 10.15], [-3.76, 2.17, 11.31], [-1.88, 1.08, 14.57], [-3.76, 2.17, 15.73], [-3.76, 2.17, 18.17], [-1.88, 1.08, 19.33], [-3.76, 2.17, 22.59], [-1.88, 1.09, 23.75], [-1.88, 1.1, 26.2], [-3.77, 2.19, 27.32], [-5.64, 5.43, 6.55], [-3.76, 4.34, 7.71], [-3.76, 4.34, 10.15], [-5.64, 5.42, 11.31], [-3.76, 4.34, 14.57], [-5.64, 5.42, 15.73], [-5.64, 5.42, 18.17], [-3.76, 4.34, 19.33], [-5.64, 5.42, 22.59], [-3.76, 4.34, 23.74], [-3.76, 4.36, 26.18], [-5.64, 5.45, 27.33], [-5.64, -1.08, 6.55], [-5.64, 7.6, 7.71], [-5.64, 7.59, 10.15], [-5.64, -1.08, 11.31], [-5.64, 7.59, 14.57], [-5.64, -1.08, 15.73], [-5.64, -1.08, 18.17], [-5.64, 7.59, 19.33], [-5.64, -1.08, 22.59], [-5.64, 7.6, 23.74], [-5.65, 7.6, 26.17], [-5.63, -1.08, 27.36], [-13.15, -1.08, 6.55], [-11.27, -2.17, 7.71], [-11.27, -2.17, 10.15], [-13.15, -1.08, 11.31], [-11.27, -2.17, 14.57], [-13.15, -1.08, 15.73], [-13.15, -1.08, 18.17], [-11.27, -2.17, 19.33], [-13.15, -1.08, 22.59], [-11.28, -2.17, 23.75], [-11.28, -2.19, 26.19], [-13.14, -1.09, 27.38], [-1.88, 5.43, 6.55], [-13.15, 1.09, 7.71], [-13.15, 1.08, 10.15], [-1.88, 5.42, 11.31], [-13.15, 1.08, 14.57], [-1.88, 5.42, 15.73], [-1.88, 5.42, 18.17], [-13.15, 1.08, 19.33], [-1.88, 5.42, 22.59], [-13.15, 1.08, 23.76], [-13.14, 1.08, 26.2], [-1.88, 5.42, 27.37], [-3.76, 8.68, 6.55], [-1.88, 7.6, 7.71], [-1.88, 7.59, 10.15], [-3.76, 8.68, 11.31], [-1.88, 7.59, 14.57], [-3.76, 8.68, 15.73], [-3.76, 8.68, 18.17], [-1.88, 7.59, 19.33], [-3.76, 8.68, 22.59], [-1.88, 7.59, 23.76], [-1.87, 7.6, 26.21], [-3.78, 8.68, 27.34], [-11.04, 7.25, 46.51], [-12.58, 2.42, 47.21], [-11.82, 3.39, 45.09], [-12.24, 5.82, 44.97], [-11.34, 6.94, 42.96], [-12.69, 2.33, 43.01], [-11.81, 3.4, 40.98], [-12.24, 5.83, 40.98], [-11.34, 6.93, 38.98], [-12.71, 2.31, 38.98], [-11.81, 3.4, 36.97], [-12.24, 5.83, 36.97], [-11.34, 6.94, 34.99], [-12.69, 2.33, 34.94], [-11.82, 3.39, 32.87], [-12.23, 5.83, 32.98], [-11.05, 7.27, 31.44], [-12.59, 2.43, 30.74], [-4.46, 8.87, 46.51], [-6.0, 4.05, 47.21], [-5.25, 5.02, 45.09], [-5.66, 7.45, 44.97], [-4.76, 8.57, 42.96], [-6.11, 3.96, 43.01], [-5.24, 5.03, 40.98], [-5.66, 7.46, 40.98], [-4.77, 8.56, 38.98], [-6.13, 3.93, 38.98], [-5.24, 5.03, 36.97], [-5.66, 7.46, 36.97], [-4.76, 8.56, 34.99], [-6.11, 3.95, 34.95], [-5.25, 5.0, 32.87], [-5.66, 7.43, 32.99], [-4.46, 8.86, 31.45], [-6.01, 4.02, 30.74], [-8.22, 4.54, 46.51], [-9.76, -0.29, 47.21], [-9.0, 0.68, 45.09], [-9.42, 3.11, 44.97], [-8.52, 4.23, 42.96], [-9.87, -0.38, 43.01], [-9.0, 0.69, 40.98], [-9.42, 3.12, 40.98], [-8.53, 4.22, 38.98], [-9.89, -0.41, 38.98], [-9.0, 0.69, 36.97], [-9.42, 3.12, 36.97], [-8.52, 4.23, 34.99], [-9.87, -0.39, 34.95], [-9.0, 0.69, 32.89], [-9.42, 3.12, 32.99], [-8.23, 4.54, 31.44], [-9.76, -0.26, 30.75], [-1.65, 6.16, 46.51], [-3.18, 1.33, 47.21], [-2.43, 2.3, 45.09], [-2.84, 4.74, 44.97], [-1.94, 5.86, 42.96], [-3.3, 1.24, 43.01], [-2.42, 2.32, 40.98], [-2.84, 4.75, 40.98], [-1.95, 5.84, 38.98], [-3.31, 1.22, 38.98], [-2.42, 2.32, 36.97], [-2.84, 4.75, 36.97], [-1.94, 5.85, 34.99], [-3.29, 1.23, 34.95], [-2.42, 2.29, 32.88], [-2.85, 4.73, 32.98], [-1.66, 6.15, 31.44], [-3.17, 1.32, 30.76], [-5.4, 1.82, 46.51], [-8.82, 6.76, 47.21], [-8.06, 7.73, 45.09], [-6.6, 0.4, 44.97], [-5.7, 1.52, 42.96], [-8.93, 6.67, 43.01], [-8.06, 7.74, 40.98], [-6.6, 0.41, 40.98], [-5.71, 1.5, 38.98], [-8.95, 6.64, 38.98], [-8.06, 7.74, 36.97], [-6.6, 0.41, 36.97], [-5.7, 1.52, 34.99], [-8.93, 6.66, 34.95], [-8.06, 7.72, 32.88], [-6.6, 0.39, 32.99], [-5.41, 1.81, 31.45], [-8.82, 6.77, 30.74], [-11.98, 0.2, 46.51], [-2.24, 8.38, 47.21], [-14.64, 6.1, 45.09], [-13.18, -1.23, 44.97], [-12.28, -0.11, 42.96], [-2.36, 8.29, 43.01], [-14.63, 6.11, 40.98], [-13.18, -1.22, 40.98], [-12.28, -0.12, 38.98], [-2.37, 8.27, 38.98], [-14.63, 6.11, 36.97], [-13.18, -1.22, 36.97], [-12.28, -0.11, 34.99], [-2.35, 8.29, 34.94], [-14.63, 6.1, 32.87], [-13.17, -1.23, 32.98], [-11.99, 0.2, 31.44], [-2.24, 8.38, 30.74]], "relaxed_positions_A": [[-11.27, 2.17, 6.55], [-9.4, 1.09, 7.71], [-9.39, 1.08, 10.15], [-11.27, 2.17, 11.31], [-9.39, 1.08, 14.57], [-11.27, 2.17, 15.73], [-11.27, 2.17, 18.17], [-9.39, 1.08, 19.33], [-11.27, 2.17, 22.59], [-9.39, 1.08, 23.74], [-9.38, 1.08, 26.17], [-11.25, 2.16, 27.33], [-13.15, 5.43, 6.55], [-11.27, 4.34, 7.71], [-11.27, 4.34, 10.15], [-13.15, 5.42, 11.31], [-11.27, 4.34, 14.57], [-13.15, 5.42, 15.73], [-13.15, 5.42, 18.17], [-11.27, 4.34, 19.33], [-13.15, 5.42, 22.59], [-11.27, 4.34, 23.74], [-11.27, 4.33, 26.17], [-13.14, 5.42, 27.36], [-7.52, 2.17, 6.55], [-5.64, 1.09, 7.71], [-5.64, 1.08, 10.15], [-7.52, 2.17, 11.31], [-5.64, 1.08, 14.57], [-7.52, 2.17, 15.73], [-7.52, 2.17, 18.17], [-5.64, 1.08, 19.33], [-7.52, 2.17, 22.59], [-5.64, 1.08, 23.74], [-5.64, 1.08, 26.17], [-7.51, 2.16, 27.35], [-9.39, 5.43, 6.55], [-7.52, 4.34, 7.71], [-7.51, 4.34, 10.15], [-9.39, 5.42, 11.31], [-7.52, 4.34, 14.57], [-9.39, 5.42, 15.73], [-9.39, 5.42, 18.17], [-7.52, 4.34, 19.33], [-9.39, 5.42, 22.59], [-7.51, 4.34, 23.74], [-7.51, 4.33, 26.18], [-9.39, 5.4, 27.32], [-9.39, -1.08, 6.55], [-9.4, 7.6, 7.71], [-9.39, 7.59, 10.15], [-9.39, -1.08, 11.31], [-9.39, 7.59, 14.57], [-9.39, -1.08, 15.73], [-9.39, -1.08, 18.17], [-9.39, 7.59, 19.33], [-9.39, -1.08, 22.59], [-9.39, 7.59, 23.74], [-9.37, 7.58, 26.17], [-9.38, -1.11, 27.3], [-3.76, 2.17, 6.55], [-1.88, 1.09, 7.71], [-1.88, 1.08, 10.15], [-3.76, 2.17, 11.31], [-1.88, 1.08, 14.57], [-3.76, 2.17, 15.73], [-3.76, 2.17, 18.17], [-1.88, 1.08, 19.33], [-3.76, 2.17, 22.59], [-1.88, 1.09, 23.75], [-1.88, 1.1, 26.19], [-3.77, 2.19, 27.31], [-5.64, 5.43, 6.55], [-3.76, 4.34, 7.71], [-3.76, 4.34, 10.15], [-5.64, 5.42, 11.31], [-3.76, 4.34, 14.57], [-5.64, 5.42, 15.73], [-5.64, 5.42, 18.17], [-3.76, 4.34, 19.33], [-5.64, 5.42, 22.59], [-3.76, 4.34, 23.74], [-3.76, 4.36, 26.17], [-5.64, 5.45, 27.32], [-5.64, -1.08, 6.55], [-5.64, 7.6, 7.71], [-5.64, 7.59, 10.15], [-5.64, -1.08, 11.31], [-5.64, 7.59, 14.57], [-5.64, -1.08, 15.73], [-5.64, -1.08, 18.17], [-5.64, 7.59, 19.33], [-5.64, -1.08, 22.59], [-5.64, 7.6, 23.74], [-5.65, 7.6, 26.16], [-5.63, -1.08, 27.34], [-13.15, -1.08, 6.55], [-11.27, -2.17, 7.71], [-11.27, -2.17, 10.15], [-13.15, -1.08, 11.31], [-11.27, -2.17, 14.57], [-13.15, -1.08, 15.73], [-13.15, -1.08, 18.17], [-11.27, -2.17, 19.33], [-13.15, -1.08, 22.59], [-11.28, -2.17, 23.74], [-11.28, -2.19, 26.18], [-13.15, -1.09, 27.36], [-1.88, 5.43, 6.55], [-13.15, 1.09, 7.71], [-13.15, 1.08, 10.15], [-1.88, 5.42, 11.31], [-13.15, 1.08, 14.57], [-1.88, 5.42, 15.73], [-1.88, 5.42, 18.17], [-13.15, 1.08, 19.33], [-1.88, 5.42, 22.59], [-13.15, 1.08, 23.75], [-13.15, 1.08, 26.19], [-1.88, 5.42, 27.36], [-3.76, 8.68, 6.55], [-1.88, 7.6, 7.71], [-1.88, 7.59, 10.15], [-3.76, 8.68, 11.31], [-1.88, 7.59, 14.57], [-3.76, 8.68, 15.73], [-3.76, 8.68, 18.17], [-1.88, 7.59, 19.33], [-3.76, 8.68, 22.59], [-1.88, 7.59, 23.75], [-1.88, 7.6, 26.2], [-3.78, 8.69, 27.33], [-11.03, 7.25, 46.52], [-12.57, 2.42, 47.22], [-11.81, 3.39, 45.09], [-12.23, 5.83, 44.97], [-11.33, 6.95, 42.97], [-12.68, 2.33, 43.01], [-11.81, 3.41, 40.99], [-12.23, 5.83, 40.99], [-11.34, 6.93, 38.98], [-12.7, 2.31, 38.98], [-11.81, 3.41, 36.98], [-12.23, 5.83, 36.98], [-11.33, 6.94, 34.99], [-12.69, 2.33, 34.95], [-11.82, 3.39, 32.88], [-12.23, 5.83, 32.98], [-11.05, 7.26, 31.42], [-12.59, 2.43, 30.74], [-4.46, 8.88, 46.52], [-5.99, 4.05, 47.22], [-5.24, 5.02, 45.09], [-5.65, 7.45, 44.97], [-4.75, 8.57, 42.97], [-6.11, 3.96, 43.01], [-5.23, 5.03, 40.99], [-5.65, 7.46, 40.99], [-4.76, 8.56, 38.98], [-6.12, 3.94, 38.98], [-5.23, 5.03, 36.98], [-5.65, 7.46, 36.98], [-4.76, 8.56, 34.99], [-6.11, 3.95, 34.95], [-5.24, 5.0, 32.88], [-5.66, 7.44, 32.98], [-4.47, 8.85, 31.43], [-6.0, 4.03, 30.74], [-8.21, 4.54, 46.52], [-9.75, -0.29, 47.22], [-9.0, 0.68, 45.09], [-9.41, 3.11, 44.97], [-8.51, 4.23, 42.97], [-9.86, -0.38, 43.01], [-8.99, 0.69, 40.99], [-9.41, 3.12, 40.99], [-8.52, 4.22, 38.98], [-9.88, -0.4, 38.98], [-8.99, 0.69, 36.98], [-9.41, 3.12, 36.98], [-8.52, 4.23, 34.99], [-9.87, -0.39, 34.96], [-9.0, 0.69, 32.89], [-9.42, 3.12, 32.98], [-8.24, 4.53, 31.42], [-9.76, -0.26, 30.76], [-1.64, 6.16, 46.52], [-3.17, 1.34, 47.22], [-2.42, 2.31, 45.09], [-2.84, 4.74, 44.97], [-1.93, 5.86, 42.97], [-3.29, 1.25, 43.01], [-2.41, 2.32, 40.99], [-2.84, 4.75, 40.99], [-1.94, 5.85, 38.98], [-3.3, 1.22, 38.98], [-2.41, 2.32, 36.98], [-2.84, 4.75, 36.98], [-1.94, 5.85, 34.99], [-3.29, 1.24, 34.96], [-2.42, 2.29, 32.89], [-2.84, 4.73, 32.98], [-1.67, 6.15, 31.42], [-3.18, 1.32, 30.76], [-5.4, 1.83, 46.52], [-8.81, 6.76, 47.22], [-8.06, 7.73, 45.09], [-6.59, 0.4, 44.97], [-5.69, 1.52, 42.97], [-8.92, 6.67, 43.01], [-8.05, 7.74, 40.99], [-6.59, 0.41, 40.99], [-5.7, 1.51, 38.98], [-8.94, 6.65, 38.98], [-8.05, 7.74, 36.98], [-6.59, 0.41, 36.98], [-5.7, 1.52, 34.99], [-8.93, 6.66, 34.95], [-8.06, 7.73, 32.88], [-6.6, 0.39, 32.99], [-5.42, 1.8, 31.43], [-8.82, 6.77, 30.74], [-11.97, 0.2, 46.52], [-2.23, 8.39, 47.22], [-14.63, 6.1, 45.09], [-13.17, -1.22, 44.97], [-12.27, -0.1, 42.97], [-2.35, 8.3, 43.01], [-14.62, 6.12, 40.99], [-13.17, -1.22, 40.99], [-12.28, -0.12, 38.98], [-2.37, 8.27, 38.98], [-14.62, 6.12, 36.98], [-13.17, -1.22, 36.98], [-12.28, -0.11, 34.99], [-2.35, 8.29, 34.95], [-14.63, 6.1, 32.88], [-13.17, -1.23, 32.98], [-12.0, 0.2, 31.42], [-2.24, 8.39, 30.74]], "largest_force_eV_per_A": 0.013}, "run_times": ["structure search with the learned potential PET-MAD and D3 (240 atoms): 276 s on 16 vCPUs (Intel Xeon).", "r²SCAN+rVV10 potentials and edges of a bulk crystal in our DFT code, 2 runs (2 to 8 atoms): 4 to 7 s each on 16 vCPUs (AMD EPYC, Intel Xeon).", "HSE06 band edges of a bulk crystal in our DFT code, 2 runs (2 to 8 atoms): 6 to 7 s each on 16 vCPUs (AMD EPYC).", "r²SCAN+rVV10 relaxation of a slab in our DFT code, 3 runs (108 to 240 atoms): 57 to 802 s each on 16 vCPUs (Intel Xeon).", "r²SCAN+rVV10 single point of a slab in our DFT code, 3 runs (108 to 240 atoms): 77 to 313 s each on 16 vCPUs (Intel Xeon)."]}